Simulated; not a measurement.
{"property": "nucleation of a metal on a surface: a small cluster, flat against heaped", "metal": "Re", "atoms": 2, "substrate": "Mo(110)", "series": ["Re clusters on Mo(110), by the number of atoms", "Clusters of 2 atoms on Mo(110), by the metal", "Clusters of 2 Re atoms, by the substrate"], "slab": "The slab was cut from the bulk crystal, and its lowest 48 atoms are held. Its cell has 96 atoms.", "method": "Plane-wave PAW DFT, with a dipole correction, a 3×3 k-mesh and 0.15 eV of Gaussian smearing, from which the energies are extrapolated to none. r²SCAN+rVV10 (cutoff 450 eV) chose the structures. RPBE (420 eV) and PBEsol (420 eV) relaxed those again wherever they give a value, with no wider search. Each of these has its own lattice constant. In the DFT code each final energy had a search for lower electronic states with collinear spins, which doesn't try every magnetic order. There is no spin–orbit, zero-point or thermal term, and no vibrations were calculated. The free atom is in each method's lowest state, which needn't be the real atom's.", "search": "The learned potentials PET-MAD-S v1.6.0 and PET-OMat-S v1.0.0 (with D3) relaxed 200 random, grown and altered starts, and any that split or came within 4.3 Å of its periodic image was dropped. r²SCAN+rVV10 at 450 eV on a 2×2 k-mesh shifted off Γ began to relax 5 of their low structures, and went on with 1, of which 1 had the full settings. A potential also chose some of the relaxations' steps, but every structure here ends on DFT's own forces (at most 0.06 eV/Å, or 0.08 in the other relaxed methods).", "definitions": "A cluster is heaped if an atom sits on top of others, or stands over 1.2 Å above one and clearly further from the slab, so an upright one counts. Any other is called flat, and can be tilted, puckered or even three-dimensional. Either may be a saddle. One under which a bond of the slab has parted counts apart, as reacted. Reactions, alloying and defects weren't searched for. But for their difference, the energies are of the lower of flat and heaped, and a positive binding is a gain.", "known_errors": "This method missed our own marks against measurements. In r²SCAN+rVV10, dimers' binding on metals had a median error of 47% (0.09 eV; always guessing the measured median gives 34%), too strong in 6 of 14, with the right sign in 10 of 11 changes over 0.1 eV. Lone atoms' binding, nearly all on metals, had a median error of 26% (0.53 eV; always guessing the measured median gives 15%), too strong in 21 of 26, with the right sign in 48 of 62 changes over 0.1 eV. Whether the flat cluster of six is the lower gave the observed wetting in 50 of 59 pairs, and wrongly said 'wets' in 9 and 'does not wet' in 0, while guessing that metals alone are wetted gets 50. No nitride, silica or passivated face was among these. A search of twice the effort from another seed, on 25 random pairs of this sort, ended over 0.1 eV lower for 8 of 129 structures and as much higher for 1 (by at most 1.2 eV, or 11% of that one's binding against free atoms). It found 6 forms that the first hadn't, and missed 3. With a denser mesh (and a metal one layer thicker) or a wider sheet, the binding per atom of 12 clusters of four against free atoms moved by at most 0.09 eV (2%). Heaped less flat moved by at most 0.11 eV (10% of its mean size), but for one case whose new search missed the lowest heap, by 2.0 eV.", "energies_eV": {"binding per atom, against lone adatoms": {"r²SCAN+rVV10": 0.06, "RPBE": 0.03, "PBEsol": 0.08}, "binding of the last atom, against a lone adatom": {"r²SCAN+rVV10": 0.12, "RPBE": 0.05, "PBEsol": 0.17}, "energy per atom over the bulk metal": {"r²SCAN+rVV10": 1.39, "RPBE": 1.15, "PBEsol": 1.41}, "binding per atom, against free atoms": {"r²SCAN+rVV10": 6.57, "RPBE": 5.89, "PBEsol": 7.38}}, "agreement_on_the_sign": {"binding per atom, against lone adatoms": "too close to tell, as a value is within 0.04 eV of zero"}, "forms_not_found": {"heaped": "The potentials' search gave no heaped structure, so DFT tried none."}, "structures_in_r²SCAN+rVV10": {"surface_cell_ang": [[10.89, -7.7], [7.26, 10.27]], "flat": {"shape": "a line", "raised_atoms": 0, "distances_between_neighbours_ang": [2.57], "each_atom's_nearest_in_the_slab_ang": ["Mo 2.38, Mo 2.42", "Mo 2.38, Mo 2.42"], "heights_over_the_clean_slab's_highest_atom_but_H_ang": [1.88, 1.88], "largest_move_of_a_slab_atom_but_H_ang": 0.11, "bader_charge_e": -0.91, "atoms'_Hirshfeld_moments_muB": [0.0, 0.0], "moment_of_the_cell_muB": 0.0, "work_function_eV": 4.46, "binding_within_the_cluster_lifted_off_and_frozen_eV": 1.77, "binding_of_that_frozen_cluster_to_the_slab_eV": 11.36, "distance_to_its_periodic_image_ang": 11.3, "atoms_from_its_middle_ang": ["Re 1.28 -0.02 0.00", "Re -1.28 0.02 0.00"], "nearest_slab_atoms_ang": ["Mo -0.47 1.35 -1.80", "Mo 0.47 -1.35 -1.80", "Mo 2.24 1.28 -1.80", "Mo -2.24 -1.28 -1.80", "Mo 3.17 -1.31 -1.78", "Mo -3.17 1.31 -1.78"]}}, "lone_adatom": {"binding_against_the_free_atom_eV": {"r²SCAN+rVV10": 6.51, "RPBE": 5.87, "PBEsol": 7.3}, "in_r²SCAN+rVV10": {"each_atom's_nearest_in_the_slab_ang": ["Mo 2.37, Mo 2.37"], "heights_over_the_clean_slab's_highest_atom_but_H_ang": [1.78], "largest_move_of_a_slab_atom_but_H_ang": 0.12, "bader_charge_e": -0.56, "atoms'_Hirshfeld_moments_muB": [0.0], "moment_of_the_cell_muB": 0.0, "work_function_eV": 4.53}}, "free_atom's_unpaired_electrons": {"r²SCAN+rVV10": 5.0, "RPBE": 5.0, "PBEsol": 5.0}, "bulk_metal_cohesive_energy_eV": {"r²SCAN+rVV10": 7.96, "RPBE": 7.04, "PBEsol": 8.79}, "clean_slab_in_r²SCAN+rVV10": {"work_function_eV": 4.75}, "run_times": ["search for a cluster's structures on the learned potential PET-MAD-S v1.6.0, 2 runs (97 to 98 atoms): 109 to 320 s each on 8 vCPUs (Intel Xeon).", "search for a cluster's structures on the learned potential PET-OMat-S v1.0.0, 2 runs (97 to 98 atoms): 131 to 253 s each on 8 vCPUs (AMD EPYC).", "r²SCAN+rVV10 points of a first look at a cluster (first steps chosen on PET-MAD-S v1.6.0, corrected to them), in the DFT code, 3 runs (97 to 98 atoms): 24 to 31 s each on one H100.", "r²SCAN+rVV10 points of a first look at a cluster (first steps chosen on PET-OMat-S v1.0.0, corrected to them), in the DFT code, 4 runs (97 to 98 atoms): 25 to 44 s each on one H100.", "r²SCAN+rVV10 points that relax a cluster (first steps chosen on PET-MAD-S v1.6.0, corrected to them), in the DFT code, 2 runs (97 to 98 atoms): 16 to 25 s each on one H100.", "r²SCAN+rVV10 points that relax a cluster, with the search for lower states (first steps chosen on PET-MAD-S v1.6.0, corrected to them), in the DFT code (98 atoms): 62 s on one H100.", "RPBE points that relax a cluster, with the search for lower states (first steps chosen on PET-MAD-S v1.6.0, corrected to them), in the DFT code (98 atoms): 33 s on one H100.", "PBEsol points that relax a cluster, with the search for lower states (first steps chosen on PET-MAD-S v1.6.0, corrected to them), in the DFT code (98 atoms): 40 s on one H100.", "r²SCAN+rVV10 single points of a cluster lifted off its slab, with the search for lower states, in the DFT code (2 atoms): 20 s on one H100.", "r²SCAN+rVV10 relaxation of a bulk metal in the DFT code, 2 runs (1 to 2 atoms): 9 to 15 s each on 8 vCPUs (AMD EPYC).", "r²SCAN+rVV10 relaxation of a clean slab (96 atoms): 973 s on 16 vCPUs (AMD EPYC).", "test of whether clusters break a slab's bonds, on the learned potential PET-MAD-S v1.6.0 (100 atoms): 110 s on 4 vCPUs (AMD EPYC).", "test of whether clusters break a slab's bonds, on the learned potential PET-OMat-S v1.0.0 (100 atoms): 96 s on 4 vCPUs (AMD EPYC).", "r²SCAN+rVV10 points that relax a cluster (first steps chosen on PET-OMat-S v1.0.0, corrected to them), in the DFT code (97 atoms): 16 s on one H100.", "r²SCAN+rVV10 points that relax a cluster, with the search for lower states (first steps chosen on PET-OMat-S v1.0.0, corrected to them), in the DFT code (97 atoms): 58 s on one H100.", "RPBE relaxation of a bulk metal in the DFT code, 2 runs (1 to 2 atoms): 7 to 8 s each on 8 vCPUs (AMD EPYC).", "RPBE relaxation of a clean slab, 2 runs (96 atoms): 52 to 406 s each on 16 vCPUs (AMD EPYC).", "RPBE points that relax a cluster, with the search for lower states (first steps chosen on PET-OMat-S v1.0.0, corrected to them), in the DFT code (97 atoms): 37 s on one H100.", "PBEsol relaxation of a bulk metal in the DFT code, 2 runs (1 to 2 atoms): 7 to 9 s each on 8 vCPUs (AMD EPYC).", "PBEsol relaxation of a clean slab, 2 runs (96 atoms): 48 to 577 s each on 16 vCPUs (AMD EPYC).", "PBEsol points that relax a cluster, with the search for lower states (first steps chosen on PET-OMat-S v1.0.0, corrected to them), in the DFT code (97 atoms): 31 s on one H100.", "r²SCAN+rVV10 single point of a clean slab, with the search for lower states, in the DFT code (96 atoms): 891 s on 16 vCPUs (AMD EPYC).", "r²SCAN+rVV10 states of a free atom in the DFT code (1 atoms): 34 s on 8 vCPUs (AMD EPYC).", "RPBE single point of a clean slab, with the search for lower states, in the DFT code (96 atoms): 519 s on 16 vCPUs (AMD EPYC).", "RPBE states of a free atom in the DFT code (1 atoms): 10 s on 8 vCPUs (AMD EPYC).", "PBEsol single point of a clean slab, with the search for lower states, in the DFT code (96 atoms): 446 s on 16 vCPUs (AMD EPYC).", "PBEsol states of a free atom in the DFT code (1 atoms): 11 s on 8 vCPUs (AMD EPYC)."]}